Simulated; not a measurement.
{"formula": "Gd3CBr5", "space_group": "P-1", "property": "Bader charges", "method": {"name": "r²SCAN+rVV10, with Bader's analysis of the density", "program": "our DFT code", "known_error": "In our tests on over 100 crystals, our DFT code's and VASP's mean charges of an element differed by 0.01 e in the median, and by about 0.3 e at most, in perchlorates, where our DFT code's match a calculation with all the electrons."}, "notes": ["Sites are numbered by element in the order of the structure's list, and are given only where an element's atoms differ by 0.05 e or more.", "A Bader charge is not an oxidation state: in a salt it's usually smaller, and in an alloy it also counts how the atoms share the space.", "Our own script averages the atoms' charges, and gives any maximum of the density on a bond between two like atoms of a non-metal or metalloid to those atoms.", "The remaining notes are on the crystal's structure and ground state.", "r²SCAN+rVV10 can choose the wrong magnetic order, or give one to a crystal that really has none."], "caution": "The crystal's structure or ground state is in some doubt; see the notes after the results.", "values": {"mean_charges_e": {"Gd": 1.7, "C": -1.48, "Br": -0.73}, "charges_of_unlike_sites_e": {"Gd1": 1.65, "Gd2": 1.65, "Gd3": 1.81, "Br1": -0.74, "Br2": -0.72, "Br3": -0.73, "Br4": -0.69, "Br5": -0.75}, "mean_basin_volumes_Å3": {"Gd": 17.9, "C": 14.7, "Br": 36.8}}, "structure": {"cell": {"a": 7.301, "b": 8.792, "c": 8.853, "alpha": 108.08, "beta": 97.12, "gamma": 105.46}, "sites": [["Gd", "2i", 0.0241, 0.2172, 0.4191], ["Gd", "2i", 0.1107, 0.5443, 0.2673], ["Gd", "2i", 0.3972, 0.6535, 0.6997], ["C", "2i", 0.0968, 0.5343, 0.5469], ["Br", "2i", 0.094, 0.876, 0.3162], ["Br", "2i", 0.1746, 0.2261, 0.1358], ["Br", "2i", 0.2613, 0.5852, 0.9684], ["Br", "2i", 0.358, 0.9749, 0.7819], ["Br", "2i", 0.4541, 0.3129, 0.5906]], "relaxed_in": "r²SCAN+rVV10", "starting_structure": "a guess, made by putting other elements into another crystal's structure, and relaxing or resizing it with learned potentials"}, "ground_state": {"method": "r²SCAN+rVV10", "program": "our DFT code", "energy_above_hull_meV_per_atom": 0, "magnetic_order": "antiferromagnetic"}, "notes_on_the_results": {"notes": ["The remaining notes are on the crystal's structure and ground state.", "Learned potentials relaxed some other structures of this formula and put them higher, and DFT didn't calculate them, so one may still be lower.", "At its size, the gap in r²SCAN+rVV10 is typically 20 to 40% too narrow, by our tests, and can be under half the real one."]}, "run_times": {"this_property": ["Our DFT code, r²SCAN+rVV10 single point with Bader charges (18 atoms, 96 k-points, spin-polarised): 7.7 min on 16 vCPUs (Intel Xeon)."]}}